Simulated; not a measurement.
{"reaction": "MoBr4 + TiCl4 → MoBr3Cl + TiBrCl3", "what": "Exchange of ligands in the gas: Br on Mo changes places with Cl on the Ti of TiCl4.", "about": "One reaction of two uncharged molecules in the gas. The first is a precursor for atomic layer or chemical vapour deposition, a fragment of one or the product of its earlier exchanges, and the other a co-reactant, etchant, by-product or radical that it may meet. Such reactions run where doses overlap, and are only analogues of those on a surface. The reaction was listed by rule, so the same pair may react faster in another way, and its molecules may never have been made. Each is taken as a monomer, though some, such as BH3 and many of Al's, dimerise. Formulas show which atoms are joined, and no multiple bonds.", "method": {"program": "PySCF 2.15.1, in Gaussian basis sets with density fitting. Elements beyond Kr have scalar-relativistic core potentials, and lighter ones no relativity.", "search": "The learned potential OrbMol-v2 searched each molecule's shapes, conformers and spins. It sought the path from random guesses with the bonds half made, and by drawing the free molecules together, and followed each saddle down on both sides. Isomers of one complex are taken to interconvert freely.", "structures": "The lowest few forms of each molecule and the lowest path's saddles were relaxed in ωB97X-D3(BJ), in def2-TZVP with def2-SVP on C and H. So were that path's intermediates, and the reactants' complex and the deepest one where the potential binds them by over 34 kJ/mol, in one whole spin. That functional also gave the harmonic vibrations (by finite differences), the dipoles, the Mayer bond orders and the Hirshfeld charges, whose free atoms are spherical, spin-restricted Hartree–Fock ones. A structure that is marked as repeated is ωB97X-V's instead, as are its vibrations.", "energies": "Single points on those structures in def2-TZVPD, with no counterpoise correction. ωB97M-V is the main method, and each molecule has the spin that is lowest in it. Open shells are unrestricted, and so is a singlet saddle, pair's complex or molecule with a partly filled d shell, where ωB97X-D3(BJ) finds that lower. Those states were tested for stability only in that functional, from which the others start. The d⁰ molecules of Cr, Ru and Os were tested too, unless a doubt says otherwise, but are taken as open shells only where all four functionals prefer that by 8 kJ/mol or more, since exact exchange favours it. Other singlet molecules are restricted and untested. r²SCAN has no exact exchange, and usually puts barriers too low. Spin–orbit coupling is left out, but for the levels of free O, OH and halogen atoms, which are from separate first-order PBE0 runs in our DFT code.", "CCSD(T)": "On restricted Hartree–Fock orbitals with a frozen core, in def2-TZVPP, plus MP2's change on going to def2-QZVPP. It isn't extrapolated to a complete basis. Transition metals' outer s and p shells, and the d shells of Ga to Br and In to I, are correlated in these valence bases with no counterpoise correction, which overbinds their saddles and complexes (by up to 26 kJ/mol, or 39%, in a few tests in MP2).", "thermal_terms": "Ideal gases at 1 bar, of rigid rotors with unscaled harmonic vibrations, each in one conformer. The entropy of modes under about 100 cm⁻¹ is damped by Grimme's formula. All the methods share these terms.", "rates": "Transition-state theory from the free reactants over each saddle, with Eckart's tunnelling. That is in series with their meeting, as hard spheres 5 Å across, and with the products' parting, by detailed balance with such a meeting (or for a single product, with its falling apart at kT/h). They're forward rates, in the limit of high pressure, with any complex in a steady state. An error of 10 kJ/mol changes one eightfold at 300 °C. The shared entropies' error can be tenfold too, and isn't in the spread."}, "known_errors": ["Against measurements on small molecules, ωB97M-V missed three of our five marks. Its reaction enthalpies are off by 7 kJ/mol on average (8%) in 27 cases with no transition metal, which passed, and by 20 (24%) in 14 with one, which missed. Its 16 rates of abstraction are off threefold on average, which passed. Its 12 other rates are off twentyfold, and their changes between like cases by 106%, which missed. The worst are its only two of transition metals: Ti(NMe2)4 with NH3 is ten million times too slow, for no known reason, and Fe(CO)4 with H2, which changes spin, 20,000 times too fast. Its 20 activation energies are off by 7 kJ/mol (42%), which missed. In that order CCSD(T), which lacks that Ti case, is off by 6%, 16%, elevenfold, eightfold and 21%. Four more cases have no calculated rate. Nearly all the rates are of silanes and germanes, and none is of Mo, W, Ru, Rh or Ir, nor of an exchange between centres, a silylation, an addition to an oxo or a transfer of O.", "In 47 random cases with a rate, most of them small, a separate search from other random starts gave one over ten times higher in 1 (2%), by 300,000 times, and over ten times lower in 2.", "DFT refines only the potential's lowest saddle for a stage, unless that fails. "], "molecules": {"MoBr4": {"spin": "triplet", "other_spins_over_it_kJ_mol": {"singlet, as one determinant that mixes spins (⟨S²⟩ is 1.00 in ωB97M-V), so the pure spin's gap can be twice this": {"ωB97M-V": 33.7, "PW6B95-D3(BJ)": 31.6, "PBE0-D3(BJ)": 34.6, "r²SCAN-D4": 41.5}}, "reacting_bonds": ["Mo–Br 2.36 Å, order 1.17"], "charges_e": ["Mo +0.49"], "dipole_D": 0.0, "symmetry_number": 12}, "TiCl4": {"spin": "singlet", "reacting_bonds": ["Ti–Cl 2.16 Å, order 1.20"], "dipole_D": 0.0, "symmetry_number": 12}, "MoBr3Cl": {"spin": "triplet", "other_spins_over_it_kJ_mol": {"singlet, as one determinant that mixes spins (⟨S²⟩ is 1.00 in ωB97M-V), so the pure spin's gap can be twice this": {"ωB97M-V": 33.8, "PW6B95-D3(BJ)": 31.8, "PBE0-D3(BJ)": 34.7, "r²SCAN-D4": 41.7}}, "reacting_bonds": ["Mo–Cl 2.22 Å, order 1.13"], "charges_e": ["Mo +0.52"], "dipole_D": 0.12, "symmetry_number": 3}, "TiBrCl3": {"spin": "singlet", "reacting_bonds": ["Ti–Br 2.30 Å, order 1.21"], "dipole_D": 0.17, "symmetry_number": 3}}, "reaction_enthalpy_at_298_K_kJ_mol": {"ωB97M-V": 7.1, "PW6B95-D3(BJ)": 7.2, "PBE0-D3(BJ)": 7.0, "r²SCAN-D4": 6.3, "CCSD(T)": 7.4, "range": "1.1 kJ/mol, of values near zero", "signs": "agree"}, "of_which_zero_point_kJ_mol": 0.0, "reaction_entropy_at_298_K_J_mol_K": 25.1, "ωB97M-V_reaction_free_energy_at_1_bar_kJ_mol": {"100 °C": -2.3, "200 °C": -4.8, "300 °C": -7.4, "400 °C": -9.9}, "paths": [{"whole_spin": "triplet", "tries": 192, "path": "The lowest found. A lower one may exist.", "stages": [{"repeated": "So it was repeated in ωB97X-V, which gave any structure and vibrations here.", "no_saddle_in_DFT": "The potential has one between the reactants' complex and an intermediate with both the old and the new bonds. DFT converged one from it, but its descents didn't reach those minima.", "electronic_energy_of_the_potentials_saddle_over_the_free_reactants_kJ_mol": {"ωB97M-V": -10.1, "PW6B95-D3(BJ)": -16.7, "PBE0-D3(BJ)": -13.6, "r²SCAN-D4": -6.0, "range": "10.7 kJ/mol, 92% of their mean size", "signs": "agree"}}, {"saddle_between": "an intermediate with both the old and the new bonds and the products' complex, by descents in DFT", "imaginary_mode_cm-1": "26i", "enthalpy_over_the_free_reactants_at_298_K_kJ_mol": {"ωB97M-V": 13.7, "PW6B95-D3(BJ)": 4.8, "PBE0-D3(BJ)": 7.7, "r²SCAN-D4": 20.7, "range": "15.9 kJ/mol, 136% of their mean size", "signs": "agree"}, "of_which_zero_point_kJ_mol": 3.1, "entropy_at_298_K_J_mol_K": -175.2, "parting": ["Mo–Br 2.63 Å, order 0.56", "Ti–Cl 2.49 Å, order 0.54"], "forming": ["Mo–Cl 2.34 Å, order 0.74", "Ti–Br 2.54 Å, order 0.71"], "charge_on_the_first_reactants_atoms_e": 0.01, "spin_on_them": 1.95, "structure_Å": "Mo 0.00 0.00 0.00; Br -1.61 1.73 1.15; Br 1.80 -1.34 -0.87; Br -0.79 -1.57 1.58; Br -1.26 0.15 -1.98; Ti -0.27 3.59 0.06; Cl 1.45 1.81 0.35; Cl -1.85 3.95 -1.36; Cl -0.51 4.93 1.71; Cl 1.36 4.55 -1.04"}], "lowest_complexes_found": [{"what": "an intermediate with both the old and the new bonds", "enthalpy_over_the_free_reactants_at_298_K_kJ_mol": {"ωB97M-V": -4.9, "PW6B95-D3(BJ)": -13.0, "PBE0-D3(BJ)": -9.5, "r²SCAN-D4": 2.1, "range": "15.1 kJ/mol, of values near zero", "signs": "differ"}, "entropy_at_298_K_J_mol_K": -155.1, "parting": ["Mo–Br 2.44 Å, order 0.86", "Ti–Cl 2.30 Å, order 0.79"], "forming": ["Mo–Cl 2.57 Å, order 0.45", "Ti–Br 2.76 Å, order 0.42"], "charge_on_the_first_reactants_atoms_e": 0.04, "spin_on_them": 1.95}]}], "rates": {"°C": [100, 200, 300, 400], "log10_rate_constant_cm3_per_molecule_and_s": {"ωB97M-V": [-17.5, -17.0, -16.5, -16.2], "PW6B95-D3(BJ)": [-16.3, -16.0, -15.7, -15.5], "PBE0-D3(BJ)": [-16.7, -16.3, -16.0, -15.8], "r²SCAN-D4": [-18.5, -17.7, -17.2, -16.8], "range": [2.2, 1.7, 1.5, 1.3]}, "ωB97M-V_log10_chance_per_collision": [-7.8, -7.3, -6.9, -6.6], "ωB97M-V_limited_at_300_°C_by": "a saddle", "ωB97M-V_tunnelling_factor_at_the_highest_saddle": [1.0, 1.0, 1.0, 1.0]}, "notes_on_the_results": {"doubts": ["A stage of the triplet path has no saddle in DFT, and its rate takes that stage to be no bottleneck."]}, "run_times": ["search over shapes, conformers and spins, with the learned potential OrbMol-v2, 4 runs (5 atoms): 17 to 21 s each on 4 vCPUs (AMD EPYC, Intel Xeon).", "ωB97X-D3(BJ) relaxations and vibrations, and single points in four functionals, in PySCF, 2 runs (5 atoms): 2,196 to 6,673 s each on 16 vCPUs (AMD EPYC, Intel Xeon).", "ωB97X-D3(BJ) relaxations and vibrations, and single points in four functionals, in PySCF, 2 runs (5 atoms): 186 to 191 s each on 8 vCPUs (AMD EPYC).", "search for a reaction's path, with the learned potential OrbMol-v2, 2 runs (10 atoms): 171 to 384 s each on 16 vCPUs (AMD EPYC).", "ωB97X-D3(BJ) saddle search and vibrations, and single points in four functionals, in PySCF, 2 runs (10 atoms): 27,257 to 42,605 s each on 32 vCPUs (AMD EPYC).", "a repeat in ωB97X-V in PySCF, with no result as it passed its time limit: 60,004 s on 32 vCPUs (AMD EPYC).", "ωB97X-V saddle search and vibrations, and single points in four functionals, in PySCF (10 atoms): 44,808 s on 60 vCPUs (AMD EPYC).", "ωB97X-D3(BJ) relaxation of a complex, its vibrations, and single points in four functionals, in PySCF, 2 runs (10 atoms): 6,943 to 8,394 s each on 32 vCPUs (AMD EPYC, Intel Xeon).", "CCSD(T) in a triple-zeta basis, and MP2 in that and a quadruple-zeta one, in PySCF (5 atoms): 3,244 s on 32 vCPUs (Intel Xeon).", "CCSD(T) in a triple-zeta basis, and MP2 in that and a quadruple-zeta one, in PySCF, 2 runs (5 atoms): 423 to 705 s each on 8 vCPUs (AMD EPYC).", "CCSD(T) in a triple-zeta basis, and MP2 in that and a quadruple-zeta one, in PySCF (5 atoms): 6,082 s on 16 vCPUs (Intel Xeon)."]}